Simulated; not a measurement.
{"material": "Pbca HfO₂(010) on C2/c LuNbO₄(010)", "family": "junctions of semiconductors and insulators", "design": {"substrate": "LuNbO4", "film": "HfO2 Pbca", "fit": 1}, "method": "One abrupt interface between two stoichiometric slabs in vacuum, at 0 K, with the film strained to the substrate. Indices are on the axes of each space group's standard setting. Each crystal was relaxed beforehand in r²SCAN+rVV10 in VASP. The learned potential PET-MAD ranked its faces and endings, and with D3 chose the arrangement, and but for magnetic metals and some other magnets set the film's thinning and inner displacements and each slab's far face, which DFT holds as they are. r²SCAN+rVV10 in our DFT code (PAW, 480 eV, dipole correction) relaxed up to 6 Å on each side of the interface, and the same atoms of each slab alone, for up to three pairs of endings. The values are those of the pair with the highest work of separation less the cost of its two cuts, which is the potential's less what the bare slabs gain in DFT. Band edges are those of the unstrained bulk crystals in HSE06, plus any spin–orbit shift from r²SCAN in VASP, lined up by the atoms' potentials in each slab's middle, and followed to the interface along any field there.", "check_against_measurements": {"summary": "The valence offsets were compared with published measurements on 103 pairs, whatever face was measured, and the conduction offsets on 40, many of them derived from measured gaps. They were 0.91 and 0.93 eV off (root mean square). Half of the valence offsets were within 0.38 eV, but 19 missed by over 1 eV, and the worst by 3.9 eV. Sorted afterwards, those with a face that is said to be made neutral by a partly filled plane, or with a warning of a field, did no better than predicting no change, and those with a gap of over 6 eV were about 1.2 eV off. The work and the dipole are unchecked. About a fifth of the library was added after this comparison: most of its magnets, ordered alloys and semimetals, every crystal of over 24 atoms, and those with Pr, Nd or a noble gas.", "properties": {"valence offset": {"bar": "missed, with a mean error in a change of 0.92 eV, against a bar of 0.35 and 1.76 for predicting no change", "least_change_taken_as_resolved": "0.95 eV"}, "conduction offset": {"bar": "missed, with a mean error in a change of 0.70 eV, against a bar of 0.35 and 1.42 for predicting no change", "least_change_taken_as_resolved": "0.95 eV"}}}, "known_limit": "Where our DFT code holds a lanthanide's 4f shell in the core, it uses pslibrary's PAW files with an added f projector. That projector was set by agreement with VASP, so a repeat in VASP isn't wholly independent.", "warnings": ["The 4f electrons of Lu are held in the core, as for a trivalent atom, by pslibrary's PAW files with an added f projector that was set by agreement with VASP.", "Nothing tests how far the two crystals would react in time, or whether this interface could be grown. Other faces, endings or oxygen contents can give very different values."], "substrate": {"formula": "LuNbO4", "space_group": "C2/c", "lattice_lengths_A": [6.954, 10.71, 5.019], "face": "(010)", "cells_in_the_ending": 1, "outer_planes_before_relaxing": "O₂, LuNb at 1.0 Å, O₂ at 1.9 Å, O₂ at 2.6 Å", "on_the_relaxed_bare_face": "each element's outermost atom lies at a depth of 0.0 Å for O, 1.0 Å for Lu and 1.0 Å for Nb", "hse06_gap_eV": 5.2, "r2scan_rvv10_gap_without_spin_orbit_coupling_eV": 4.1, "spin_orbit_coupling_included": true, "bare_ionisation_energy_eV": 8.66, "bare_electron_affinity_eV": 3.46}, "film": {"formula": "HfO2", "space_group": "Pbca", "lattice_lengths_A": [5.037, 9.968, 5.214], "face": "(010)", "cells_in_the_ending": 1, "outer_planes_before_relaxing": "O₂, Hf₂ at 0.9 Å, O₂ at 1.8 Å, O₂ at 2.3 Å", "on_the_relaxed_bare_face": "each element's outermost atom lies at a depth of 0.0 Å for O and 1.0 Å for Hf", "note": "The lattice lengths are the unstrained crystal's, and the bare levels the strained film's.", "hse06_gap_eV": 6.01, "r2scan_rvv10_gap_without_spin_orbit_coupling_eV": 4.88, "spin_orbit_coupling_included": true, "bare_ionisation_energy_eV": 8.62, "bare_electron_affinity_eV": 2.61}, "fit": "1 cell of HfO₂(010) on 1 of LuNbO₄(010), with [100] along [001], in 25.9 Å² and 96 atoms; the film is strained by +2.6% and −4.1% in the plane and +0.8% along its normal", "values": {"valence_offset_eV": 0.36, "conduction_offset_eV": 1.17, "work_of_separation_J_per_m2": 2.82, "shortest_distance_across_A": 2.12, "interface_dipole_eV": 0.32, "alignment": "staggered (type II), with the lower conduction edge in LuNbO₄ and the higher valence edge in HfO₂"}, "standard_errors": {}, "definitions": {"valence_offset_eV": "The film's valence edge less the substrate's.", "conduction_offset_eV": "The film's conduction edge less the substrate's.", "work_of_separation_J_per_m2": "The energy to part the interface into two relaxed slabs, with the film still strained.", "shortest_distance_across_A": "The shortest distance between an atom of the substrate and one of the film.", "interface_dipole_eV": "How far joining raises the film's levels against the substrate's, from where a common vacuum level puts them."}, "search": ["the learned potential PET-MAD, with D3's dispersion, relaxed 32 placings, and has a work of separation of 2.79 J/m² for this one", "LuNbO₄ ends, before relaxing and in one cell of its face, in O₂, LuNb at 1.0 Å, O₂ at 1.9 Å, O₂ at 2.6 Å", "HfO₂ ends, before relaxing and in one cell of its face, in O₂, Hf₂ at 0.9 Å, O₂ at 1.8 Å, O₂ at 2.3 Å"], "other_endings": [], "bonding": "shortest distance across 2.12 Å (Hf–O, the film's atom first); contacts within 1.17 times their covalent radii and 0.7 Å of both atoms' shortest: Hf–O 7.7 per nm² at 2.12–2.13 Å, O–Lu 7.7 per nm² at 2.22–2.24 Å", "structure": {"cell_A": [[5.019, 0.0, 0.0], [0.346, 5.151, 0.0], [0.0, 0.0, 56.0]], "symbols": "O O Lu Nb O O O O Nb Lu O O O O Lu Nb O O O O Nb Lu O O O O Lu Nb O O O O Nb Lu O O O O Lu Nb O O O O Nb Lu O O O O Hf Hf O O O O Hf Hf O O O O Hf Hf O O O O Hf Hf O O O O Hf Hf O O O O Hf Hf O O O O Hf Hf O O O O Hf Hf O O", "substrate_atoms": 48, "positions_from_the_learned_potential_A": [[5.15, 4.06, 7.47], [2.73, 1.11, 7.47], [1.42, 2.58, 8.47], [3.76, 0.01, 8.5], [2.89, 3.91, 9.34], [4.99, 1.25, 9.35], [2.43, 1.31, 10.14], [0.43, 3.85, 10.15], [1.26, 0.0, 10.92], [3.94, 2.58, 11.16], [5.07, 0.86, 12.04], [2.81, 4.29, 12.04], [2.64, 1.71, 12.88], [5.24, 3.44, 12.88], [3.76, -0.0, 13.79], [1.43, 2.58, 13.99], [0.28, 1.28, 14.82], [2.57, 3.87, 14.82], [5.08, 3.87, 15.5], [2.79, 1.28, 15.5], [3.94, 2.58, 16.34], [1.25, -0.0, 16.54], [2.73, 3.44, 17.45], [0.13, 1.71, 17.45], [0.3, 4.28, 18.23], [2.55, 0.87, 18.23], [1.43, 2.58, 19.14], [3.76, -0.0, 19.34], [2.96, 3.86, 20.18], [4.91, 1.29, 20.18], [2.4, 1.29, 20.86], [0.45, 3.86, 20.86], [1.25, 0.0, 21.7], [3.94, 2.58, 21.89], [5.06, 0.87, 22.8], [2.81, 4.28, 22.8], [2.63, 1.72, 23.61], [5.25, 3.43, 23.61], [4.11, 5.15, 24.51], [1.42, 2.57, 24.73], [0.25, 1.3, 25.58], [2.6, 3.83, 25.57], [5.1, 3.85, 26.23], [2.76, 1.26, 26.2], [3.91, 2.56, 27.0], [1.59, 5.14, 27.32], [2.64, 3.2, 28.17], [4.94, 1.62, 28.23], [0.23, 1.79, 48.53], [2.75, 2.81, 48.44], [4.42, 3.25, 47.47], [1.83, 1.34, 47.49], [3.35, 4.95, 46.64], [0.83, 4.74, 46.63], [3.26, 2.27, 46.06], [0.73, 2.28, 46.05], [2.06, 3.77, 45.18], [4.37, 0.75, 45.18], [1.18, 0.35, 44.22], [3.96, 4.22, 44.25], [3.8, 1.64, 43.41], [1.37, 2.94, 43.44], [4.55, 3.37, 42.47], [1.9, 1.15, 42.48], [0.85, 4.91, 41.55], [3.37, 4.8, 41.52], [0.71, 2.21, 41.07], [3.21, 2.32, 41.1], [2.03, 3.75, 40.15], [4.33, 0.81, 40.15], [2.42, 0.33, 39.21], [5.2, 4.18, 39.2], [5.02, 1.61, 38.4], [2.6, 2.91, 38.38], [4.5, 3.39, 37.45], [1.85, 1.18, 37.45], [3.38, 4.9, 36.5], [0.88, 4.79, 36.53], [3.2, 2.22, 36.07], [0.68, 2.33, 36.05], [2.08, 3.73, 35.12], [4.38, 0.79, 35.12], [1.2, 0.36, 34.16], [3.97, 4.22, 34.18], [3.79, 1.64, 33.37], [1.37, 2.93, 33.38], [4.55, 3.35, 32.42], [1.9, 1.17, 32.41], [0.86, 4.89, 31.51], [3.4, 4.81, 31.48], [0.69, 2.21, 30.99], [3.21, 2.34, 31.04], [2.03, 3.8, 30.13], [4.29, 0.76, 30.06], [2.46, 0.37, 29.16], [0.38, 4.32, 29.03]], "relaxed_positions_A": [[5.15, 4.06, 7.47], [2.73, 1.11, 7.47], [1.42, 2.58, 8.47], [3.76, 0.01, 8.5], [2.89, 3.91, 9.34], [4.99, 1.25, 9.35], [2.43, 1.31, 10.14], [0.43, 3.85, 10.15], [1.26, 0.0, 10.92], [3.94, 2.58, 11.16], [5.07, 0.86, 12.04], [2.81, 4.29, 12.04], [2.64, 1.71, 12.88], [5.24, 3.44, 12.88], [3.76, 0.0, 13.79], [1.43, 2.58, 13.99], [0.28, 1.28, 14.82], [2.57, 3.87, 14.82], [5.08, 3.87, 15.5], [2.79, 1.28, 15.5], [3.94, 2.58, 16.34], [1.25, 0.0, 16.54], [2.73, 3.44, 17.45], [0.13, 1.71, 17.45], [0.3, 4.28, 18.23], [2.55, 0.87, 18.23], [1.43, 2.58, 19.14], [3.76, 0.0, 19.34], [2.96, 3.86, 20.18], [4.91, 1.29, 20.18], [2.4, 1.29, 20.86], [0.45, 3.86, 20.86], [1.25, 0.0, 21.7], [3.94, 2.58, 21.89], [5.06, 0.87, 22.8], [2.81, 4.28, 22.8], [2.64, 1.71, 23.58], [5.24, 3.44, 23.58], [4.11, 5.15, 24.5], [1.43, 2.57, 24.69], [0.26, 1.31, 25.55], [2.6, 3.84, 25.54], [5.1, 3.87, 26.2], [2.77, 1.25, 26.17], [3.92, 2.56, 26.97], [1.6, 5.15, 27.28], [2.65, 3.22, 28.13], [4.96, 1.61, 28.19], [0.22, 1.79, 48.48], [2.74, 2.81, 48.39], [4.42, 3.24, 47.41], [1.82, 1.33, 47.43], [3.34, 4.95, 46.59], [0.82, 4.74, 46.57], [3.25, 2.27, 46.0], [0.73, 2.27, 45.99], [2.06, 3.77, 45.13], [4.36, 0.74, 45.13], [1.18, 0.35, 44.16], [3.95, 4.22, 44.19], [3.8, 1.63, 43.36], [1.37, 2.93, 43.38], [4.55, 3.36, 42.42], [1.9, 1.15, 42.42], [0.85, 4.9, 41.5], [3.37, 4.79, 41.47], [0.7, 2.21, 41.02], [3.2, 2.32, 41.05], [2.02, 3.75, 40.09], [4.32, 0.81, 40.09], [2.42, 0.33, 39.16], [5.19, 4.18, 39.15], [5.02, 1.6, 38.34], [2.59, 2.9, 38.33], [4.5, 3.39, 37.4], [1.85, 1.17, 37.39], [3.37, 4.89, 36.44], [0.87, 4.78, 36.47], [3.19, 2.22, 36.02], [0.68, 2.33, 35.99], [2.07, 3.73, 35.07], [4.37, 0.79, 35.07], [1.2, 0.36, 34.11], [3.98, 4.21, 34.13], [3.8, 1.63, 33.31], [1.37, 2.93, 33.32], [4.55, 3.35, 32.37], [1.89, 1.16, 32.36], [0.85, 4.89, 31.46], [3.39, 4.8, 31.43], [0.69, 2.21, 30.94], [3.21, 2.34, 30.98], [2.03, 3.79, 30.08], [4.29, 0.76, 30.0], [2.45, 0.37, 29.11], [0.38, 4.32, 28.98]], "largest_force_eV_per_A": 0.037}, "run_times": ["structure search with the learned potential PET-MAD and D3 (96 atoms): 232 s on 16 vCPUs (AMD EPYC).", "r²SCAN+rVV10 potentials and edges of a bulk crystal in our DFT code (12 atoms): 8 s on 16 vCPUs (AMD EPYC).", "HSE06 band edges of a bulk crystal in our DFT code (12 atoms): 42 s on 16 vCPUs (AMD EPYC).", "r²SCAN+rVV10 potentials and edges of a bulk crystal in our DFT code (24 atoms): 12 s on 16 vCPUs (Intel Xeon).", "HSE06 band edges of a bulk crystal in our DFT code (24 atoms): 25 s on 60 vCPUs (AMD EPYC).", "r²SCAN+rVV10 relaxation of a slab in our DFT code, 2 runs (48 to 96 atoms): 132 to 504 s each on 16 vCPUs (AMD EPYC).", "r²SCAN+rVV10 single point of a slab in our DFT code, 2 runs (48 to 96 atoms): 63 to 203 s each on 16 vCPUs (AMD EPYC, Intel Xeon).", "r²SCAN+rVV10 relaxation of a slab in our DFT code (48 atoms): 39 s on 16 vCPUs (AMD EPYC).", "r²SCAN+rVV10 single point of a slab in our DFT code (48 atoms): 55 s on 16 vCPUs (AMD EPYC)."]}